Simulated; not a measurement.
{"reaction": "Sn(N(CH3)2)4 + AlCl3 → Sn(N(CH3)2)3Cl + Al(N(CH3)2)Cl2", "what": "Exchange of ligands in the gas: N(CH3)2 on Sn changes places with Cl on the Al of AlCl3.", "about": "One reaction of two uncharged molecules in the gas. The first is a precursor for atomic layer or chemical vapour deposition, a fragment of one or the product of its earlier exchanges, and the other a co-reactant, etchant, by-product or radical that it may meet. Such reactions run where doses overlap, and are only analogues of those on a surface. The reaction was listed by rule, so the same pair may react faster in another way, and its molecules may never have been made. Each is taken as a monomer, though some, such as BH3 and many of Al's, dimerise. Formulas show which atoms are joined, and no multiple bonds.", "method": {"program": "PySCF 2.15.1, in Gaussian basis sets with density fitting. Elements beyond Kr have scalar-relativistic core potentials, and lighter ones no relativity.", "search": "The learned potential OrbMol-v2 searched each molecule's shapes, conformers and spins. It sought the path from random guesses with the bonds half made, and by drawing the free molecules together, and followed each saddle down on both sides. Isomers of one complex are taken to interconvert freely.", "structures": "The lowest few forms of each molecule and the lowest path's saddles were relaxed in ωB97X-D3(BJ), in def2-TZVP with def2-SVP on C and H. So were that path's intermediates, and the reactants' complex and the deepest one where the potential binds them by over 34 kJ/mol, in one whole spin. That functional also gave the harmonic vibrations (by finite differences), the dipoles, the Mayer bond orders and the Hirshfeld charges, whose free atoms are spherical, spin-restricted Hartree–Fock ones.", "energies": "Single points on those structures in def2-TZVPD, with no counterpoise correction. ωB97M-V is the main method, and each molecule has the spin that is lowest in it. Open shells are unrestricted, and so is a singlet saddle, pair's complex or molecule with a partly filled d shell, where ωB97X-D3(BJ) finds that lower. Those states were tested for stability only in that functional, from which the others start. The d⁰ molecules of Cr, Ru and Os were tested too, unless a doubt says otherwise, but are taken as open shells only where all four functionals prefer that by 8 kJ/mol or more, since exact exchange favours it. Other singlet molecules are restricted and untested. r²SCAN has no exact exchange, and usually puts barriers too low. Spin–orbit coupling is left out, but for the levels of free O, OH and halogen atoms, which are from separate first-order PBE0 runs in our DFT code.", "thermal_terms": "Ideal gases at 1 bar, of rigid rotors with unscaled harmonic vibrations, each in one conformer. The entropy of modes under about 100 cm⁻¹ is damped by Grimme's formula. All the methods share these terms.", "rates": "Transition-state theory from the free reactants over each saddle, with Eckart's tunnelling. That is in series with their meeting, as hard spheres 5 Å across, and with the products' parting, by detailed balance with such a meeting (or for a single product, with its falling apart at kT/h). They're forward rates, in the limit of high pressure, with any complex in a steady state. An error of 10 kJ/mol changes one eightfold at 300 °C. The shared entropies' error can be tenfold too, and isn't in the spread."}, "known_errors": ["Against measurements on small molecules, ωB97M-V missed three of our five marks. Its reaction enthalpies are off by 7 kJ/mol on average (8%) in 27 cases with no transition metal, which passed, and by 20 (24%) in 14 with one, which missed. Its 16 rates of abstraction are off threefold on average, which passed. Its 12 other rates are off twentyfold, and their changes between like cases by 106%, which missed. The worst are its only two of transition metals: Ti(NMe2)4 with NH3 is ten million times too slow, for no known reason, and Fe(CO)4 with H2, which changes spin, 20,000 times too fast. Its 20 activation energies are off by 7 kJ/mol (42%), which missed. In that order CCSD(T), which lacks that Ti case, is off by 6%, 16%, elevenfold, eightfold and 21%. Four more cases have no calculated rate. Nearly all the rates are of silanes and germanes, and none is of Mo, W, Ru, Rh or Ir, nor of an exchange between centres, a silylation, an addition to an oxo or a transfer of O.", "In 47 random cases with a rate, most of them small, a separate search from other random starts gave one over ten times higher in 1 (2%), by 300,000 times, and over ten times lower in 2.", "DFT refines only the potential's lowest saddle for a stage, unless that fails. "], "molecules": {"Sn(N(CH3)2)4": {"spin": "singlet", "reacting_bonds": ["Sn–N 2.01 Å, order 0.87"], "charges_e": ["Sn +0.66"], "dipole_D": 0.01, "symmetry_number": 4}, "AlCl3": {"spin": "singlet", "reacting_bonds": ["Al–Cl 2.07 Å, order 1.27"], "charges_e": ["Al +0.54"], "dipole_D": 0.0, "symmetry_number": 6}, "Sn(N(CH3)2)3Cl": {"spin": "singlet", "reacting_bonds": ["Sn–Cl 2.35 Å, order 0.95"], "charges_e": ["Sn +0.64"], "dipole_D": 1.66, "symmetry_number": 3}, "Al(N(CH3)2)Cl2": {"spin": "singlet", "reacting_bonds": ["Al–N 1.75 Å, order 1.25"], "charges_e": ["Al +0.55"], "dipole_D": 2.37, "symmetry_number": 2}}, "reaction_enthalpy_at_298_K_kJ_mol": {"ωB97M-V": -46.5, "PW6B95-D3(BJ)": -49.7, "PBE0-D3(BJ)": -50.0, "r²SCAN-D4": -51.0, "range": "4.5 kJ/mol, 9% of their mean size", "signs": "agree"}, "of_which_zero_point_kJ_mol": 3.2, "reaction_entropy_at_298_K_J_mol_K": 16.3, "ωB97M-V_reaction_free_energy_at_1_bar_kJ_mol": {"100 °C": -52.7, "200 °C": -54.7, "300 °C": -56.6, "400 °C": -58.6}, "paths": [{"whole_spin": "singlet", "tries": 88, "path": "The lowest found. A lower one may exist.", "stages": [{"no_barrier": "On the potential the free products can fall together into the reactants' complex with no barrier. ωB97X-D3(BJ) single points at 22 places on that approach, from +6 to -170 kJ/mol over those molecules in their lowest spins, show none over 4 kJ/mol, though one between two of them wouldn't show, and that functional and basis tend to bind more than ωB97M-V does."}], "lowest_complexes_found": [{"what": "the products' complex", "enthalpy_over_the_free_reactants_at_298_K_kJ_mol": {"ωB97M-V": -235.6, "PW6B95-D3(BJ)": -238.5, "PBE0-D3(BJ)": -234.0, "r²SCAN-D4": -233.4, "range": "5.1 kJ/mol, 2% of their mean size", "signs": "agree"}, "entropy_at_298_K_J_mol_K": -214.2, "parting": ["Sn–N 2.33 Å, order 0.44", "Al–Cl 4.89 Å, order 0.00"], "forming": ["Sn–Cl 2.43 Å, order 0.93", "Al–N 1.89 Å, order 0.80"], "other_bonds_between_the_two": ["N–Al 1.92 Å, order 0.71"], "charge_on_the_first_reactants_atoms_e": 0.31}, {"what": "the reactants' complex", "enthalpy_over_the_free_reactants_at_298_K_kJ_mol": {"ωB97M-V": -191.5, "PW6B95-D3(BJ)": -191.5, "PBE0-D3(BJ)": -187.1, "r²SCAN-D4": -183.5, "range": "8.0 kJ/mol, 4% of their mean size", "signs": "agree"}, "entropy_at_298_K_J_mol_K": -188.6, "parting": ["Sn–N 2.14 Å, order 0.60", "Al–Cl 2.13 Å, order 1.03"], "forming": ["Sn–Cl 3.41 Å, order 0.12", "Al–N 1.94 Å, order 0.66"], "charge_on_the_first_reactants_atoms_e": 0.28}]}], "rates": {"no_saddle": "The methods enter only by the reaction's free energy, so their agreement says nothing of the rate's error.", "°C": [100, 200, 300, 400], "log10_rate_constant_cm3_per_molecule_and_s": {"hard spheres": [-9.6, -9.6, -9.5, -9.5]}, "ωB97M-V_log10_chance_per_collision": [0.0, 0.0, 0.0, 0.0], "ωB97M-V_limited_at_300_°C_by": "the reactants' meeting, so this is only a ceiling, and the need to line up can make the real rate far lower"}, "doubts": ["Some of these results are doubtful; see the notes after them."], "notes_on_the_results": {"doubts": ["At 100 °C and 1 bar a complex's free energy in ωB97M-V is 104 kJ/mol under both the free reactants' and the products'. So once collisions have cooled it the pair can be held there, and the products may come far more slowly than this rate, which counts only free reactants."]}, "run_times": ["search over shapes, conformers and spins, with the learned potential OrbMol-v2, 2 runs (29 to 37 atoms): 84 to 261 s each on 16 vCPUs (AMD EPYC).", "ωB97X-D3(BJ) relaxations and vibrations, and single points in four functionals, in PySCF, 2 runs (29 to 37 atoms): 2,858 to 5,681 s each on 16 vCPUs (AMD EPYC).", "search over shapes, conformers and spins, with the learned potential OrbMol-v2, 2 runs (4 to 12 atoms): 13 to 36 s each on 4 vCPUs (AMD EPYC).", "ωB97X-D3(BJ) relaxations and vibrations, and single points in four functionals, in PySCF (4 atoms): 68 s on 4 vCPUs (AMD EPYC).", "ωB97X-D3(BJ) relaxations and vibrations, and single points in four functionals, in PySCF (12 atoms): 352 s on 8 vCPUs (AMD EPYC).", "search for a reaction's path, with the learned potential OrbMol-v2 (41 atoms): 2,431 s on 16 vCPUs (AMD EPYC).", "ωB97X-D3(BJ) single points along a path, in PySCF (41 atoms): 2,017 s on 32 vCPUs (AMD EPYC).", "ωB97X-D3(BJ) relaxation of a complex, its vibrations, and single points in four functionals, in PySCF, 2 runs (41 atoms): 18,030 to 26,633 s each on 32 vCPUs (AMD EPYC, Intel Xeon)."]}